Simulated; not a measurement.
{"formula": "FrRb5F6", "space_group": "C2/m", "property": "effective masses", "method": {"name": "r²SCAN without spin–orbit coupling or phonons, as the bare bands' conductivity masses, averaged over each edge's carriers at 300 K", "program": "The DFT code and BoltzTraP2 26.3.1"}, "notes": ["A carrier's mass is the harmonic mean over directions.", "The distance to the next band is the least at one k-point, among the states within 0.1 eV of the edge.", "Spin–orbit coupling on its heavy atoms can change the masses markedly.", "Coordinates of k are in the reciprocal axes of the conventional cell.", "The remaining notes are on the crystal's structure and ground state.", "Nearly all the compounds of Fr from which the hull is built are copies of like elements' compounds, so a missing competing phase is likelier than usual.", "The gap of a halide in r²SCAN is typically 25 to 35% too narrow, by our tests.", "With spin–orbit coupling a gap in r²SCAN is usually too narrow, so it needn't be nearer the real one than the gap without."], "caution": "Some of these results are doubtful; see the notes after them.", "values": {"electron_mass_mₑ": 0.45, "electron_density_of_states_mass_mₑ": 0.45, "effective_density_of_conduction_states_at_300_K_per_cm3": 7.5e+18, "conduction_bottom_at": "Γ", "distance_to_the_next_conduction_band_eV": 1.88, "hole_mass_mₑ": 4.7, "hole_masses_by_direction_mₑ": {"along [10−1]": 1.8, "along b": 31, "along [101]": 32}, "hole_density_of_states_mass_mₑ": 17, "effective_density_of_valence_states_at_300_K_per_cm3": 1.8e+21, "valence_top_at": "zone-boundary point k = (0, 1, 0)", "distance_to_the_next_valence_band_eV": 0.0}, "structure": {"cell": {"a": 7.024, "b": 12.157, "c": 7.016, "beta": 109.51}, "sites": [["Fr", "2a", 0, 0, 0], ["Rb", "2d", 0, 0.5, 0.5], ["Rb", "4g", 0, 0.3331, 0], ["Rb", "4h", 0, 0.1653, 0.5], ["F", "4i", 0.2633, 0, 0.7422], ["F", "8j", 0.2392, 0.3252, 0.7426]], "relaxed_in": "r²SCAN", "starting_structure": "a guess, made by putting other elements into another crystal's structure, with its cell estimated from like compounds, by learned potentials and a fit to DFT's volumes"}, "ground_state": {"method": "r²SCAN", "program": "dft", "energy_above_hull_meV_per_atom": 9, "magnetic_order": "none"}, "notes_on_the_results": {"notes": ["The valence band comes within 0.02 eV of its top at Γ too.", "The interpolation failed our checks on a uniform k-mesh of 192 points, so these masses are from one of 525, with any finer points near the band edges."], "on_the_method": {"known_error": "We have no test on bands as narrow as its holes', whose masses depend strongly on the functional, and whose real carriers often hop as small polarons, while in our tests the electrons' masses of 12 semiconductors were 8% off HSE06's."}}, "run_times": {"this_property": ["r²SCAN single point with band energies, 10 runs (12 atoms, 36 k-points): from 6 s (bands at 64 k-points) to 51 s (bands at 794 k-points) on 16 vCPUs, summing to 4.2 min.", "r²SCAN single point with band energies, 2 runs (12 atoms, 36 k-points): 9 s (bands at 28 k-points) and 15 s (bands at 56 k-points) on 4 vCPUs.", "BoltzTraP2, band interpolation and Boltzmann transport (12 atoms, 13 bands, 624 irreducible k-points): 35 s on 4 vCPUs (Intel Xeon).", "BoltzTraP2, band interpolation and Boltzmann transport (12 atoms, 13 bands, 1,731 irreducible k-points): 2.3 min on 32 vCPUs (AMD EPYC).", "Together these used 2.4 vCPU-hours."]}}